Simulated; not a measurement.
{"property": "segregation of a dopant, solute or vacancy to a planar fault", "host": "Al3Sc", "host_structure": "L1₂", "fault": "superlattice intrinsic stacking fault on (1 1 1), with a shift of 1/3[-1 -1 2]", "guest": "a vacancy of Sc", "series": ["Guests on sites of Sc at the superlattice intrinsic stacking fault on (1 1 1), with a shift of 1/3[-1 -1 2] in L1₂ Al3Sc"], "definition": "A segregation energy is that of the cell with the guest at a site, less that with it at the reference, 10.6 Å from the fault's middle. A negative one means that the fault binds the guest.", "method": "r²SCAN, with plane waves and PAW, in a fixed periodic cell of 120 sites, in which the faults lie 24 Å apart and the guest 10.0 Å from its images. The learned potential PET-MAD, which knows no charge, relaxed 15 starts, with the guest or its neighbours pushed off each site. r²SCAN relaxed every atom, from each ideal site, keeping each start's symmetry. The plane waves faded out smoothly about a cutoff of 330 eV, with Gaussian smearing of 0.2 eV, and energies are taken to zero width. It was relaxed on 3×3×1 k-points, and its energy is on 7×7×2. The DFT code's search for lower electronic states ran on each final structure, on the coarser mesh, and included magnetic ones. PBEsol and RPBE repeated the main sites as single points on r²SCAN's structures, at 300 and 300 eV. The structures were scaled by 0.996 for PBEsol and 1.013 for RPBE, which brings the pure host to that functional's own volume. There is no spin–orbit coupling, and no vibration or temperature. Neighbours are listed out to 3.53 Å, or to 1.22 times the nearest one's distance if that is more.", "known_errors": "These segregation energies haven't been checked against measurements. Wider or longer cells, or denser k-meshes, moved the energies of ten substitutional solutes in nonmagnetic elemental metals by 0.005 eV (5%) on average, and at most by 0.02. Larger cells weren't tried in compounds. A search with three times the starts and no symmetry changed one of 13 cases drawn at random, none of them an interstitial, by over 0.01 eV. That was Ni in TiN, by 0.06, which can leave its site in several directions. A metal's expansion is an estimate, corrected by the finer mesh's stress and a guessed stiffness, and can differ by 0.05 Å from its relaxed structure's.", "segregation_energy_on_the_site_nearest_the_fault's_middle_eV": {"r2SCAN": -0.34, "PBEsol": -0.317, "RPBE": -0.287}, "agreement": "The methods agree on the sign. They span 0.053, or 17% of their mean size.", "sites": [{"height_ang": 1.14, "segregation_energy_eV": {"r2SCAN": -0.34, "PBEsol": -0.317, "RPBE": -0.287}, "r2SCAN": {"without_the_guest": {"neighbours_ang": "9 Al at 2.891, 3 Al at 2.910", "bader_charge_e": 1.28}, "neighbours_ang": "3 Al at 2.794, 7 Al at 2.807, 2 Al at 2.810", "segregation_on_the_coarser_mesh_eV": -0.319}}, {"height_ang": 3.5, "segregation_energy_eV": {"r2SCAN": -0.197, "PBEsol": -0.193, "RPBE": -0.173}, "r2SCAN": {"without_the_guest": {"neighbours_ang": "9 Al at 2.891, 3 Al at 2.919", "bader_charge_e": 1.26}, "neighbours_ang": "6 Al at 2.816, 3 Al at 2.825, 3 Al at 2.830", "segregation_on_the_coarser_mesh_eV": -0.193}}, {"height_ang": 5.85, "segregation_energy_eV": {"r2SCAN": -0.019}, "r2SCAN": {"without_the_guest": {"neighbours_ang": "3 Al at 2.881, 6 Al at 2.890, 3 Al at 2.902", "bader_charge_e": 1.26}, "neighbours_ang": "3 Al at 2.790, 6 Al at 2.819, 3 Al at 2.826", "segregation_on_the_coarser_mesh_eV": -0.012}}, {"height_ang": 8.22, "segregation_energy_eV": {"r2SCAN": 0.004}, "r2SCAN": {"without_the_guest": {"neighbours_ang": "12 Al at 2.891", "bader_charge_e": 1.26}, "neighbours_ang": "3 Al at 2.811, 5 Al at 2.816, 4 Al at 2.820", "segregation_on_the_coarser_mesh_eV": 0.017}}, {"height_ang": 10.58, "role": "the reference", "stands_at_eV": 0.0, "r2SCAN": {"without_the_guest": {"neighbours_ang": "12 Al at 2.891", "bader_charge_e": 1.26}, "neighbours_ang": "4 Al at 2.812, 4 Al at 2.817, 4 Al at 2.821"}}], "relaxation_volume_at_the_reference_from_the_cell's_pressure_r2SCAN_ang3": -6.4, "clean_fault_r2SCAN": {"energy_mJ_per_m2": 224, "expansion_along_the_normal_ang": -0.08, "volume_for_each_site_ang3": 17.03}, "perfect_crystal_r2SCAN": {"space_group": "Pm-3m (221)", "unstrained_cell_to_which_the_indices_refer": {"a_ang": 4.087, "b_ang": 4.087, "c_ang": 4.087, "alpha": 90.0, "beta": 90.0, "gamma": 90.0}, "bulk_modulus_at_fixed_shape_and_sites_GPa": 94}, "structures_r2SCAN": {"about": "The atoms are those nearest the guest, in Å from it, with z along the fault's normal.", "cell_ang": [[8.669, -5.005, 0.0], [0.0, 10.01, 0.0], [-2.89, -1.668, 23.551]], "at_a_height_of_1.14_ang": ["Al -1.440 -0.831 -2.243", "Al 1.443 -0.833 -2.244", "Al 0.000 1.666 -2.244", "Al 1.401 -0.811 2.290", "Al -0.002 1.619 2.290", "Al -1.404 -0.811 2.289", "Al -1.363 2.454 0.023", "Al 1.444 -2.408 0.023", "Al 1.362 2.456 0.025", "Al 2.808 -0.049 0.025", "Al -1.446 -2.409 0.024", "Al -2.809 -0.048 0.024", "Sc -2.924 1.689 -2.303", "Sc 0.001 -3.377 -2.303", "Sc 2.927 1.690 -2.305", "Sc 2.915 1.683 2.363", "Sc -2.919 1.683 2.361", "Sc -0.002 -3.370 2.361", "Sc 0.002 0.001 -4.631", "Al 4.219 -2.436 0.023", "Al 0.000 4.871 0.023", "Al -4.220 -2.437 0.022", "Al -1.375 4.095 -2.305", "Al 4.235 -0.857 -2.304", "Al 2.859 -3.239 -2.305", "Al 1.376 4.096 -2.304", "Al -1.446 0.834 4.697", "Al 1.444 0.833 4.697", "Al 0.000 -1.669 4.697", "Al -1.458 4.153 2.350"], "at_the_reference": ["Al 1.406 0.812 -2.292", "Al -1.407 -0.813 2.295", "Al -0.002 -1.629 -2.294", "Al -1.411 0.812 -2.294", "Al 1.410 -0.813 2.297", "Al 0.001 1.628 2.297", "Al 1.409 -2.439 0.003", "Al -1.408 2.440 0.003", "Al -1.410 -2.443 0.000", "Al -2.821 0.001 0.000", "Al 2.821 -0.002 0.004", "Al 1.409 2.444 0.004", "Sc 2.907 -1.679 -2.353", "Sc -0.001 3.357 -2.353", "Sc -2.906 1.677 2.360", "Sc -2.910 -1.680 -2.355", "Sc -0.001 -3.355 2.360", "Sc 2.907 1.678 2.364", "Al 1.448 -0.838 -4.696", "Al -0.002 1.673 -4.696", "Al -1.452 -0.838 -4.696", "Al 4.323 0.824 -2.352", "Al 2.875 3.331 -2.352", "Al 1.445 -4.157 -2.352", "Al -2.877 3.330 -2.352", "Al 0.000 -1.670 4.703", "Al -1.446 0.835 4.703", "Al 1.447 0.835 4.704", "Al 2.877 -3.332 2.355", "Al -1.447 4.158 2.355"]}, "run_times": ["r²SCAN relaxation of the perfect crystal, in the DFT code (4 atoms): 14 s on 8 vCPUs (AMD EPYC).", "a search of a boundary's structures on the learned potential PET-MAD (40 atoms): 38 s on 16 vCPUs (Intel Xeon).", "r²SCAN relaxation of a fault, with single points of it and of the perfect crystal, in the DFT code (40 atoms): 290 s on 16 vCPUs (AMD EPYC).", "a search of a guest's sites and forms on the learned potential PET-MAD (120 atoms): 37 s on 16 vCPUs (AMD EPYC).", "r²SCAN runs of the wide cell without a guest, in the DFT code, 2 runs (120 atoms): 127 to 481 s each on 16 vCPUs (AMD EPYC, Intel Xeon).", "r²SCAN relaxation and single point of a guest at one site, in the DFT code, 5 runs (119 atoms): 365 to 1,482 s each on 16 vCPUs (AMD EPYC, Intel Xeon).", "PBEsol search for the perfect crystal's volume, in the DFT code (4 atoms): 5 s on 8 vCPUs (AMD EPYC).", "PBEsol single points on r²SCAN's structures, in the DFT code, 3 runs (119 atoms): 158 to 502 s each on 16 vCPUs (Intel Xeon).", "RPBE search for the perfect crystal's volume, in the DFT code (4 atoms): 6 s on 8 vCPUs (AMD EPYC).", "RPBE single points on r²SCAN's structures, in the DFT code, 3 runs (119 atoms): 130 to 238 s each on 16 vCPUs (AMD EPYC, Intel Xeon 6975P-C, Intel Xeon Platinum 8488C)."]}